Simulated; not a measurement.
{"series": "Solutes and the host's own atoms diffusing along the Σ9 (221)[1-10] symmetric tilt boundary of Ag (fcc)", "what_changes": "the moving element", "about": "These values are gathered from the members' own records, and the series may have further members that aren't given here. A pair of members is compared in the methods that have both. The methods disagree on it if two put it in opposite orders, each by more than any stated margin, and it's otherwise too close to tell if one is within that margin. Signs are counted likewise. A percentage is null where the mean size is within the margin. Agreement between methods doesn't show that they're right.", "quantities": [{"quantity": "activation energy in the easiest direction, in eV", "methods_and_checks": ["r²SCAN forms and saddles in the DFT code, from a learned potential's search, with the other methods as single points on those structures, scaled to their own lattices. They're at 0 K, with one defect in a small periodic cell. Each activation energy counts from the lowest state in its own cell, so a boundary that binds the mover can have a higher one than the crystal and still carry more. H, B, C, N and O were made to travel only as interstitials. This sort missed its lab check, of activation energies in metals. Differences between guests in one metal were off by 0.41 eV, or 148% of their measured size. Differences between metals' self-diffusion were off by 0.50 eV, or 54% of their measured size. Most guests' measurements are of the triple product, which includes segregation, and were compared with the route's top over the guest in the perfect crystal. The median of three of our higher-energy boundaries stood for a polycrystal. Each was taken in its easiest direction, though a real polycrystal needs the harder ones too."], "members": [{"member": "H", "r²SCAN": 0.14, "PBEsol": 0.13, "RPBE": 0.14}, {"member": "C", "r²SCAN": 0.24, "PBEsol": 0.26, "RPBE": 0.18}, {"member": "O", "r²SCAN": 0.17, "PBEsol": 0.18, "RPBE": 0.12}, {"member": "S", "r²SCAN": 0.54, "PBEsol": 0.59, "RPBE": 0.4}, {"member": "Ni", "note": "For Ni in place of Ag, with one Ag vacancy, at the boundary: in this narrow cell it can travel through its periodic image, by a closed row of displaced atoms or by leaving a part of itself behind, which is no lone defect's route. Such forms, and the hops whose proposed paths do so, were set aside. ", "r²SCAN": 0.71, "PBEsol": 0.85, "RPBE": 0.64}, {"member": "Se", "r²SCAN": 0.57, "PBEsol": 0.66, "RPBE": 0.45}, {"member": "Ag's own atoms", "r²SCAN": 0.71, "PBEsol": 0.8, "RPBE": 0.58}, {"member": "Te", "r²SCAN": 0.56, "PBEsol": 0.67, "RPBE": 0.47}], "agreement": {"margin": 0.05, "all methods": {"on_each_member's_sign": {"agree": 8, "disagree": 0}, "on_each_pair's_order": {"agree": 22, "disagree": 0, "too_close_to_tell": 6}}, "PBEsol against r²SCAN": {"on_each_member's_sign": {"agree": 8, "disagree": 0}, "on_each_pair's_order": {"agree": 23, "disagree": 0, "too_close_to_tell": 5}, "mean_difference": 0.0625, "mean_absolute_difference_as_percent_of_the_mean_size": 14.3, "mean_absolute_difference_in_changes_between_members_as_percent_of_their_mean_size": 23.4}, "RPBE against r²SCAN": {"on_each_member's_sign": {"agree": 8, "disagree": 0}, "on_each_pair's_order": {"agree": 22, "disagree": 0, "too_close_to_tell": 6}, "mean_difference": -0.0825, "mean_absolute_difference_as_percent_of_the_mean_size": 18.1, "mean_absolute_difference_in_changes_between_members_as_percent_of_their_mean_size": 20.5}}}, {"quantity": "segregation energy of the lowest state, in eV (negative where it's bound)", "methods_and_checks": ["r²SCAN forms and saddles in the DFT code, from a learned potential's search, with the other methods as single points on those structures, scaled to their own lattices. They're at 0 K, with one defect in a small periodic cell. Each activation energy counts from the lowest state in its own cell, so a boundary that binds the mover can have a higher one than the crystal and still carry more. H, B, C, N and O were made to travel only as interstitials. This sort missed its lab check, of activation energies in metals. Differences between guests in one metal were off by 0.41 eV, or 148% of their measured size. Differences between metals' self-diffusion were off by 0.50 eV, or 54% of their measured size. Most guests' measurements are of the triple product, which includes segregation, and were compared with the route's top over the guest in the perfect crystal. The median of three of our higher-energy boundaries stood for a polycrystal. Each was taken in its easiest direction, though a real polycrystal needs the harder ones too."], "members": [{"member": "H", "r²SCAN": -0.19, "PBEsol": -0.17, "RPBE": -0.15}, {"member": "C", "r²SCAN": -0.31, "PBEsol": -0.41, "RPBE": -0.12}, {"member": "O", "r²SCAN": -0.66, "PBEsol": -0.89, "RPBE": -0.53}, {"member": "S", "r²SCAN": -0.39, "PBEsol": -0.44, "RPBE": -0.35}, {"member": "Ni", "note": "For Ni in place of Ag, with one Ag vacancy, at the boundary: in this narrow cell it can travel through its periodic image, by a closed row of displaced atoms or by leaving a part of itself behind, which is no lone defect's route. Such forms, and the hops whose proposed paths do so, were set aside. ", "r²SCAN": -0.05, "PBEsol": -0.05, "RPBE": -0.04}, {"member": "Se", "r²SCAN": -0.33, "PBEsol": -0.36, "RPBE": -0.28}, {"member": "Te", "r²SCAN": -0.34, "PBEsol": -0.34, "RPBE": -0.27}], "agreement": {"margin": 0.05, "all methods": {"on_each_member's_sign": {"agree": 6, "disagree": 0, "too_close_to_tell": 1}, "on_each_pair's_order": {"agree": 15, "disagree": 1, "too_close_to_tell": 5}}, "PBEsol against r²SCAN": {"on_each_member's_sign": {"agree": 6, "disagree": 0, "too_close_to_tell": 1}, "on_each_pair's_order": {"agree": 16, "disagree": 0, "too_close_to_tell": 5}, "mean_difference": -0.0557, "mean_absolute_difference_as_percent_of_the_mean_size": 18.9, "mean_absolute_difference_in_changes_between_members_as_percent_of_their_mean_size": 44.2}, "RPBE against r²SCAN": {"on_each_member's_sign": {"agree": 6, "disagree": 0, "too_close_to_tell": 1}, "on_each_pair's_order": {"agree": 16, "disagree": 0, "too_close_to_tell": 5}, "mean_difference": 0.0757, "mean_absolute_difference_as_percent_of_the_mean_size": 23.3, "mean_absolute_difference_in_changes_between_members_as_percent_of_their_mean_size": 33.2}}}, {"quantity": "activation energy in the easiest direction less the perfect crystal's, in eV", "methods_and_checks": ["r²SCAN forms and saddles in the DFT code, from a learned potential's search, with the other methods as single points on those structures, scaled to their own lattices. They're at 0 K, with one defect in a small periodic cell. Each activation energy counts from the lowest state in its own cell, so a boundary that binds the mover can have a higher one than the crystal and still carry more. H, B, C, N and O were made to travel only as interstitials. This sort missed its lab check, of activation energies in metals. Differences between guests in one metal were off by 0.41 eV, or 148% of their measured size. Differences between metals' self-diffusion were off by 0.50 eV, or 54% of their measured size. Most guests' measurements are of the triple product, which includes segregation, and were compared with the route's top over the guest in the perfect crystal. The median of three of our higher-energy boundaries stood for a polycrystal. Each was taken in its easiest direction, though a real polycrystal needs the harder ones too."], "members": [{"member": "H", "r²SCAN": -0.03, "PBEsol": -0.12, "RPBE": 0.0}, {"member": "C", "r²SCAN": -0.61, "PBEsol": -0.68, "RPBE": -0.53}, {"member": "O", "r²SCAN": -0.3, "PBEsol": -0.29, "RPBE": -0.24}, {"member": "S", "r²SCAN": -0.6, "PBEsol": -0.79, "RPBE": -0.5}, {"member": "Ni", "note": "For Ni in place of Ag, with one Ag vacancy, at the boundary: in this narrow cell it can travel through its periodic image, by a closed row of displaced atoms or by leaving a part of itself behind, which is no lone defect's route. Such forms, and the hops whose proposed paths do so, were set aside. ", "r²SCAN": -0.93, "PBEsol": -1.15, "RPBE": -0.82}, {"member": "Se", "r²SCAN": -0.64, "PBEsol": -0.81, "RPBE": -0.52}, {"member": "Ag's own atoms", "r²SCAN": -0.74, "PBEsol": -0.92, "RPBE": -0.6}, {"member": "Te", "r²SCAN": -0.63, "PBEsol": -0.78, "RPBE": -0.51}], "agreement": {"margin": 0.05, "all methods": {"on_each_member's_sign": {"agree": 7, "disagree": 0, "too_close_to_tell": 1}, "on_each_pair's_order": {"agree": 22, "disagree": 0, "too_close_to_tell": 6}}, "PBEsol against r²SCAN": {"on_each_member's_sign": {"agree": 7, "disagree": 0, "too_close_to_tell": 1}, "on_each_pair's_order": {"agree": 22, "disagree": 0, "too_close_to_tell": 6}, "mean_difference": -0.133, "mean_absolute_difference_as_percent_of_the_mean_size": 24.1, "mean_absolute_difference_in_changes_between_members_as_percent_of_their_mean_size": 28.9}, "RPBE against r²SCAN": {"on_each_member's_sign": {"agree": 7, "disagree": 0, "too_close_to_tell": 1}, "on_each_pair's_order": {"agree": 22, "disagree": 0, "too_close_to_tell": 6}, "mean_difference": 0.095, "mean_absolute_difference_as_percent_of_the_mean_size": 17.0, "mean_absolute_difference_in_changes_between_members_as_percent_of_their_mean_size": 13.9}}}, {"quantity": "activation energy of that mover's dilute flux in the easiest direction less the perfect crystal's, in eV (with the segregation energy counted)", "methods_and_checks": ["r²SCAN forms and saddles in the DFT code, from a learned potential's search, with the other methods as single points on those structures, scaled to their own lattices. They're at 0 K, with one defect in a small periodic cell. Each activation energy counts from the lowest state in its own cell, so a boundary that binds the mover can have a higher one than the crystal and still carry more. H, B, C, N and O were made to travel only as interstitials. This sort missed its lab check, of activation energies in metals. Differences between guests in one metal were off by 0.41 eV, or 148% of their measured size. Differences between metals' self-diffusion were off by 0.50 eV, or 54% of their measured size. Most guests' measurements are of the triple product, which includes segregation, and were compared with the route's top over the guest in the perfect crystal. The median of three of our higher-energy boundaries stood for a polycrystal. Each was taken in its easiest direction, though a real polycrystal needs the harder ones too."], "members": [{"member": "H", "r²SCAN": -0.22, "PBEsol": -0.29, "RPBE": -0.15}, {"member": "C", "r²SCAN": -0.92, "PBEsol": -1.09, "RPBE": -0.65}, {"member": "O", "r²SCAN": -0.96, "PBEsol": -1.18, "RPBE": -0.77}, {"member": "S", "r²SCAN": -0.99, "PBEsol": -1.23, "RPBE": -0.85}, {"member": "Ni", "note": "For Ni in place of Ag, with one Ag vacancy, at the boundary: in this narrow cell it can travel through its periodic image, by a closed row of displaced atoms or by leaving a part of itself behind, which is no lone defect's route. Such forms, and the hops whose proposed paths do so, were set aside. ", "r²SCAN": -0.99, "PBEsol": -1.2, "RPBE": -0.85}, {"member": "Se", "r²SCAN": -0.97, "PBEsol": -1.17, "RPBE": -0.8}, {"member": "Te", "r²SCAN": -0.97, "PBEsol": -1.13, "RPBE": -0.78}], "agreement": {"margin": 0.05, "all methods": {"on_each_member's_sign": {"agree": 7, "disagree": 0}, "on_each_pair's_order": {"agree": 8, "disagree": 0, "too_close_to_tell": 13}}, "PBEsol against r²SCAN": {"on_each_member's_sign": {"agree": 7, "disagree": 0}, "on_each_pair's_order": {"agree": 8, "disagree": 0, "too_close_to_tell": 13}, "mean_difference": -0.181, "mean_absolute_difference_as_percent_of_the_mean_size": 21.1, "mean_absolute_difference_in_changes_between_members_as_percent_of_their_mean_size": 27.2}, "RPBE against r²SCAN": {"on_each_member's_sign": {"agree": 7, "disagree": 0}, "on_each_pair's_order": {"agree": 8, "disagree": 0, "too_close_to_tell": 13}, "mean_difference": 0.167, "mean_absolute_difference_as_percent_of_the_mean_size": 19.4, "mean_absolute_difference_in_changes_between_members_as_percent_of_their_mean_size": 30.5}}}]}